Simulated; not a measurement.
{"formula": "Fr2CuF6", "space_group": "I4/mmm", "property": "magnetic ground state among collinear orders", "method": {"name": "r²SCAN", "program": "dft", "known_error": "On insulators without a U in our tests, it told rightly whether a magnet has a net moment or is an antiferromagnet in 124 of 135, missed measured ordered moments by 0.4 μB on average, and gave an order to 9 of 22 that really have none."}, "notes": ["The moments are spins alone, and a site's is that within a sphere whose radius is about 0.4 of its atom's shortest bond.", "A label such as F1 counts that element's sites, in the structure's order.", "The values with spin–orbit coupling rest on a further run, with no atom moved and the spins started along c. All the others leave it out.", "Nearly all the compounds of Fr from which the hull is built are copies of like elements' compounds, so a missing competing phase is likelier than usual."], "caution": "Some of these results are doubtful; see the notes after them.", "values": {"magnetic_order": "ferromagnetic", "kind_of_order_is_decided_in_this_method": false, "net_moment_μB_per_formula_unit": 1.0, "magnetisation_T": 0.061, "site_moments_μB": {"Cu": 0.52, "F1": -0.03, "F2": 0.13}, "with_spin_orbit": {"sizes_of_spin_moments_μB": {"Cu": 0.52}, "net_spin_moment_μB_per_formula_unit": 1.0}, "without_it_on_the_same_k_points": {"sizes_of_spin_moments_μB": {"Cu": 0.52}, "net_spin_moment_μB_per_formula_unit": 1.0}, "list_of_orders_from_another_structure_or_filling": [{"order": "spins opposed in half of the Cu–Cu pairs at 6.41 Å", "energy_meV_per_magnetic_atom": 0.0}, {"order": "parallel spins", "energy_meV_per_magnetic_atom": 0}, {"order": "spins opposed in all of the Cu–Cu pairs at 6.41 Å", "energy_meV_per_magnetic_atom": 0.5}]}, "structure": {"cell": {"a": 6.566, "c": 8.827}, "sites": [["Fr", "4d", 0, 0.5, 0.25], ["Cu", "2a", 0, 0, 0], ["F", "4e", 0, 0, 0.1989], ["F", "8h", 0.2004, 0.2004, 0]], "relaxed_in": "r²SCAN", "starting_structure": "a guess, made by putting other elements into another crystal's structure, with its cell estimated from like compounds, by learned potentials and a fit to DFT's volumes"}, "ground_state": {"method": "r²SCAN", "program": "dft", "energy_above_hull_meV_per_atom": 0}, "notes_on_the_results": {"notes": ["By their coarse meshes of k-points, the list's energies can be several meV off.", "The runs in the list of orders had another structure, spin state or filling of the orbitals than the ground state, so their energies don't measure the coupling of its spins.", "The lowest orders that were compared lie within 1 meV per magnetic atom of each other, so in this method the crystal would order only below about 10 K, if at all, unless other pairs of spins couple more strongly.", "The crystal's relaxation began in space group Fm-3m with 9 atoms in the primitive cell, and didn't keep that symmetry.", "The magnetic order is undecided, since the lowest states are too close to rank with confidence. One of them has opposed spins and no net moment, and the values are for another.", "No state is clearly lower than this one, of those found from 11 collinear starts. The list's distances and energies, per Cu, are from rougher runs with fewer k-points, on one structure close to the final one. With the two compared states relaxed and with the full k-points, the best other state lies 0.1 meV per Cu lower. That is so slight that parallel spins are shown by convention. In the rougher runs, an opposed order at 0.0 meV per Cu has a gap in r²SCAN that is 0.08 eV wider than parallel spins'.", "The starting structure's symmetry leaves electrons in a partly filled degenerate level, so strains that split it were tried too, and led to this state.", "Parallel spins gain 92 meV per Cu on leaving the crystal's symmetry, under which the electrons share a degenerate level's orbitals equally. That comes from filling some of those orbitals rather than others, together with the distortion, and mostly from the filling if the atoms hardly move.", "Without a U, the gap in r²SCAN of a compound with moments on an open d shell can be several times too narrow."]}}